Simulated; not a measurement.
{"formula": "Ca2AsN3", "space_group": "Cmce", "property": "Bader charges", "method": {"name": "r²SCAN, with Bader's analysis of the density", "program": "our DFT code", "known_error": "In our tests on over 100 crystals, our DFT code's and VASP's mean charges of an element differed by 0.01 e in the median, and by about 0.3 e at most, in perchlorates, where our DFT code's match a calculation with all the electrons."}, "notes": ["Sites are numbered by element in the order of the structure's list, and are given only where an element's atoms differ by 0.05 e or more.", "A Bader charge is not an oxidation state: in a salt it's usually smaller, and in an alloy it also counts how the atoms share the space.", "Our own script averages the atoms' charges, and gives any maximum of the density on a bond between two like atoms of a non-metal or metalloid to those atoms.", "The remaining notes are on the crystal's structure and ground state.", "The gap in r²SCAN is typically 20 to 30% too narrow, by our tests."], "values": {"mean_charges_e": {"Ca": 1.51, "As": 2.16, "N": -1.73}, "charges_of_unlike_sites_e": {"N1": -1.68, "N2": -1.75, "N3": -1.76}, "mean_basin_volumes_Å3": {"Ca": 12.3, "As": 9.2, "N": 16.2}}, "structure": {"cell": {"a": 5.425, "b": 10.649, "c": 11.412}, "sites": [["Ca", "8f", 0, 0.0419, 0.1443], ["Ca", "8f", 0, 0.1355, 0.5738], ["As", "8f", 0, 0.2464, 0.3387], ["N", "8e", 0.25, 0.3092, 0.25], ["N", "8f", 0, 0.0815, 0.3582], ["N", "8f", 0, 0.1558, 0.9646]], "relaxed_in": "r²SCAN", "starting_structure": "a guess, made by putting other elements into another crystal's structure, and relaxing or resizing it with learned potentials"}, "ground_state": {"method": "r²SCAN", "program": "our DFT code", "energy_above_hull_meV_per_atom": 0, "magnetic_order": "none"}, "run_times": {"this_property": ["Our DFT code, r²SCAN single point with Bader charges (24 atoms, 144 k-points): 16 s on 16 vCPUs (AMD EPYC)."]}}